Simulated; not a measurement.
{"property": "how strain changes a point defect's energies", "host": "monoclinic ZrO2", "formula": "ZrO2", "defect": "Al on a site of Zr paired with Sr on a site of Zr", "symbol": "Al_Zr–Sr_Zr", "method": "Plane-wave PAW DFT, in a supercell of 144 sites with one k-point away from Γ, Gaussian smearing of 0.01 eV and no symmetry, at 0 K and without vibrations, dispersion or spin–orbit coupling. Each charge starts from its own lowest site, structure and spin, which a search of many sites, rebonded shapes and random moves had found in r²SCAN and HSE06, without strain and with an older build. HSE06 relaxed the atoms to 0.005 eV/Å without strain, and to 0.01 at each strain of the series. DD-r²SCAN and r²SCAN each moved the atoms again, without strain. Each method has its own lattice and elastic constants, and its cutoff's middle is 510 eV in HSE06, 570 eV in DD-r²SCAN and 570 eV in r²SCAN. DD-r²SCAN is a dielectric-dependent global hybrid on r²SCAN, whose 20.6% of exact exchange is the inverse of r²SCAN's optical permittivity. Each relaxed cell was searched for lower electronic states. A strained one starts from the unstrained structure and magnetic order, so another form may come lower under strain. Dipoles come from the stress less the perfect supercell's, averaged over the defect's own symmetry. Charged formation energies have Kumagai and Oba's correction, with r²SCAN's static permittivity and its slope in the strain. Their dipoles take the band edge's own slope, in place of the program's estimated offset.", "known_error": "Against measurements, and as a share of their mean size, HSE06 missed the volumes of 12 dopants in Si, Ge, GaAs and diamond by 20% on average, the pressure shifts of 16 levels in Si, Ge, GaAs and InP by 19%, and the traceless dipoles of 6 defects in Si and diamond by 26%, with every clear sign right. Most of those levels' shifts are largely the band's own. No other host was checked, and so no oxide or nitride.", "definitions": "Strain and stress are positive in tension. The conventional cell's a lies along x and its b in the plane of x and y, and tensors are listed as xx, yy, zz, yz, xz and xy. The elastic dipole is minus the formation energy's slope in the strain, with the atoms' chemical potentials fixed. The relaxation volume is that energy's slope in the pressure, where 1 Å³ is 6.24 meV/GPa. It's the crystal's change of volume at a fixed number of sites. An atom's listed neighbours are only its nearest, and may leave out bonds that are over about a tenth longer. A charged defect's values depend on where its electrons go, and have the Fermi level tied to the valence band's top unless they name the conduction band. Where a strain splits either edge, dipoles and slopes take its mean, while the series takes the highest valence state and the lowest conduction one. Under biaxial strain the crystal is a film on the named plane with a free face, and under uniaxial stress a bar along the named direction with free sides, both by linear elasticity. The values hold only for the printed form and its copies under the host's symmetry. Any form on an unlike site or along an unlike bond wasn't strained, though it can lie close in energy and have slopes of the other sign.", "notes": ["By the search it can also take the charge -1 and 0, at which it wasn't strained."], "host_crystal": {"space_group": "P2_1/c", "a_b_c_Å": {"HSE06": [5.15, 5.197, 5.323], "DD-r²SCAN": [5.135, 5.199, 5.305], "r²SCAN": [5.153, 5.225, 5.33]}, "β_in_HSE06_degrees": 99.6, "volume_per_atom_Å3": {"HSE06": 11.71, "DD-r²SCAN": 11.65, "r²SCAN": 11.8}, "bulk_modulus_GPa": {"HSE06": 203, "DD-r²SCAN": 185, "r²SCAN": 176}, "elastic_constants_in_HSE06_GPa": {"C11": 344, "C12": 177, "C13": 107, "C15": 45, "C22": 393, "C23": 170, "C25": -6, "C33": 293, "C35": 1, "C44": 87, "C46": -10, "C55": 92, "C66": 130}, "band_gap_eV": {"HSE06": 5.3, "DD-r²SCAN": 6.02, "r²SCAN": 4.15}, "gap_under_pressure_meV_per_GPa": {"HSE06": -3.6, "DD-r²SCAN": 1.9, "r²SCAN": 0.8}, "dipole_to_add_per_unit_charge_for_the_conduction_band_in_HSE06_eV": [0.1, 3.7, -3.5, 0.0, -2.1, 0.0]}, "states": [{"charge": -3, "net_spin_μB": 0, "structure_in_HSE06": {"point_group_within_0.1_Å": "1", "in_words": "One Al has 6 O at 1.81 to 2.17 Å, and lies 0.27 Å from a site of Zr, which in the perfect crystal has 7 neighbours at a mean 2.15 Å. One Sr has 7 O at 2.29 to 2.55 Å and 1 Zr at 3.26 Å, and lies 0.27 Å from a site of Zr, which in the perfect crystal has 7 neighbours at a mean 2.15 Å. The host's other largest moves are O by 0.55 Å and O by 0.52 Å.", "nearest_atoms_Å": ["Al 1.32 1.29 -0.27", "Sr -1.31 -1.29 0.27", "O 0.68 -0.08 0.74", "O -0.27 2.26 -0.42", "O 0.65 0.47 -1.91", "O 2.45 2.64 -1.29", "O 2.10 2.41 1.24", "O 2.96 0.08 -1.00", "O -0.26 -3.20 -0.45", "O -2.31 0.17 -1.24", "O -0.61 -2.18 2.38", "O -2.74 0.21 1.61", "O -2.69 -2.60 -1.43", "O -3.15 -2.64 1.42", "O 2.91 -0.16 1.85", "Zr 1.03 -0.95 2.51"]}, "Bader_charges_and_volumes_in_HSE06": "Al +2.59 e and 3.5 Å³; Sr +1.59 e and 14.5 Å³; the perfect host's O -1.36 e and 12.7 Å³; the perfect host's Zr +2.73 e and 9.8 Å³", "elastic_dipole_eV": {"HSE06": [21.7, 5.4, 5.1, 0.2, 4.5, -7.3], "DD-r²SCAN": [23.5, 4.3, 9.1, 0.3, 4.1, -7.6], "r²SCAN": [22.5, 4.0, 8.6, 0.2, 4.3, -7.2]}, "relaxation_volume_Å3": {"HSE06": 8.7, "DD-r²SCAN": 12.2, "r²SCAN": 12.1}, "relaxation_volume_with_the_Fermi_level_at_the_conduction_band_Å3": {"HSE06": 10.4, "DD-r²SCAN": 11.3, "r²SCAN": 11.7}, "slopes_of_the_formation_energy": {"meV_per_%_of_biaxial_strain": {"(0 0 1)": {"HSE06": -204, "DD-r²SCAN": -172, "r²SCAN": -164}}, "meV_per_%_of_strain_under_uniaxial_stress": {"[1 0 0]": {"HSE06": -166, "DD-r²SCAN": -191, "r²SCAN": -180}}}}], "agreement_of_the_methods": "Each of the defect's volumes and slopes has 3 methods. Of the 4 that aren't close to zero, they agree on every sign, and their range is a median 17% of the largest size.", "series_in_HSE06": {"hydrostatic_pressure": {"volume_change_%": [-1.5, 0.0, 1.5], "pressure_GPa": [2.91, 0.0, -3.05], "band_gap_eV": [5.294, 5.296, 5.311], "charge_-3": {"change_in_formation_energy_meV": [191, 0, -149], "mean_distance_from_Al_to_its_3_nearest_O_Å": [1.872, 1.879, 1.888], "mean_distance_from_Sr_to_its_7_nearest_O_Å": [2.409, 2.421, 2.434]}}, "biaxial_strain_on_(0 0 1)": {"strain_%": [-2.0, -1.0, 0.0, 1.0, 2.0], "stress_GPa": [-8.19, -4.09, 0.0, 3.97, 7.74], "volume_change_per_unit_strain": 1.05, "band_gap_eV": [5.553, 5.396, 5.296, 5.226, 5.17], "rise_of_the_valence_top_beyond_its_mean_slope_meV": [-42, -12, 0, -10, -36], "charge_-3": {"change_in_formation_energy_meV": [472, 226, 0, -194, -371], "mean_distance_from_Al_to_its_3_nearest_O_Å": [1.877, 1.877, 1.879, 1.881, 1.882], "mean_distance_from_Sr_to_its_7_nearest_O_Å": [2.4, 2.41, 2.421, 2.432, 2.444]}}, "uniaxial_stress_along_[1 0 0]": {"strain_%": [-1.0, 0.0, 1.0], "stress_GPa": [-2.3, 0.0, 2.43], "volume_change_per_unit_strain": 0.47, "band_gap_eV": [5.296, 5.296, 5.285], "charge_-3": {"change_in_formation_energy_meV": [167, 0, -166], "mean_distance_from_Al_to_its_3_nearest_O_Å": [1.879, 1.879, 1.879], "mean_distance_from_Sr_to_its_7_nearest_O_Å": [2.417, 2.421, 2.425]}}}, "run_times": ["HSE06 relaxation and search for lower states of the perfect supercell, in the DFT code (144 atoms): 37 s on one H200.", "HSE06 relaxation and search for lower states, in the DFT code (144 atoms): 34 s on one H100.", "HSE06 relaxations and searches for lower states under strain of the perfect supercell, in the DFT code, 2 runs (144 atoms): 54 to 107 s each on one H100.", "HSE06 relaxations and searches for lower states under strain of the perfect supercell, in the DFT code (144 atoms): 51 s on one H200.", "HSE06 relaxations and searches for lower states under strain, in the DFT code (144 atoms): 220 s on one H100.", "DD-r²SCAN relaxation and search for lower states of the perfect supercell, in the DFT code (144 atoms): 49 s on one H200.", "DD-r²SCAN relaxation and search for lower states, in the DFT code (144 atoms): 46 s on one H100.", "r²SCAN relaxation and search for lower states of the perfect supercell, in the DFT code (144 atoms): 147 s on 8 vCPUs (AMD EPYC).", "r²SCAN relaxation and search for lower states, in the DFT code (144 atoms): 300 s on 8 vCPUs (AMD EPYC 9755)."]}